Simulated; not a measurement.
{"formula": "HfIr6Si4", "space_group": "P-6m2", "property": "orbital make-up of the electronic states", "method": {"name": "r²SCAN, with Löwdin's projections of the states", "program": "our DFT code", "known_error": "In our tests on 61 crystals, our DFT code and VASP agreed within 0.05 eV on a centre and 1 point on a share nine times in ten, but another choice of orbitals often changes a share by 10 to 60% of itself, and typically moves a centre by 0.1 eV, or by 0.3 for an early metal's d and 0.7 for a metal's p."}, "notes": ["Our DFT code projects the states on free atoms' orbitals, made orthogonal by Löwdin's method, and our own script averages over energy, so counts and shares are approximate.", "A shell's centre is the mean energy of the middle 80% of its filled states, over all its element's atoms, and its marks are the means around their 10% and 90% points. Its count includes its share of the bonds, so a formally empty shell has one too.", "Energies are from the Fermi level, and states are counted down to −12 eV, or −17 for Hf 5d and Si 3p. A shell may have gaps between its marks, so its centre is a mean and needn't be a level. Weight in a distant band can pull a mark far out, and the centre too.", "Densities of states are of both spins, and are converged to about 5%, except beside narrow peaks and in dips. Those at the Fermi level are averaged over about 0.1 eV, so beside a steep edge they take in its tail.", "The rest of the states lies in shells that aren't named, such as most elements' outer s, or in no orbital, as between the atoms. Most metals' empty p shells aren't projected on, so their neighbours' counts and shares take in part of that weight.", "These states are calculated without spin–orbit coupling, which would split Hf 5d and Ir 5d."], "structure": {"cell": {"a": 6.961, "c": 3.764}, "sites": [["Hf", "1a", 0, 0, 0], ["Ir", "3j", 0.5325, 0.4675, 0], ["Ir", "3k", 0.193, 0.807, 0.5], ["Si", "1c", "1/3", "2/3", 0], ["Si", "3k", 0.8037, 0.1963, 0.5]], "relaxed_in": "r²SCAN", "starting_structure": "a guess, made by putting other elements into another crystal's structure, and relaxing or resizing it with learned potentials"}, "values": {"filled_shells": {"Hf 5d": {"electrons_per_atom": 2.8, "centre_eV": -3.54, "lower_mark_eV": -7.8, "upper_mark_eV": -1.0}, "Ir 5d": {"electrons_per_atom": 8.1, "centre_eV": -3.86, "lower_mark_eV": -6.9, "upper_mark_eV": -1.5}, "Si 3p": {"electrons_per_atom": 2.8, "centre_eV": -5.43, "lower_mark_eV": -8.6, "upper_mark_eV": -1.9}}, "states_at_the_fermi_level_per_eV_per_atom": 0.41, "mean_states_per_eV_per_atom_in_ranges_from_the_fermi_level": {"−1.5 to 0 eV": 0.35, "−0.3 to 0 eV": 0.31, "0 to 0.3 eV": 0.43, "0 to 1.5 eV": 0.39}, "shares_at_the_fermi_level_percent": {"Ir 5d": 74, "Si 3p": 10, "Hf 5d": 9, "the rest": 7}, "states_at_the_fermi_level_per_eV_per_atom_of_its_element": {"Hf 5d": 0.4, "Ir 5d": 0.56, "Si 3p": 0.12}}, "ground_state": {"method": "r²SCAN", "program": "our DFT code", "energy_above_hull_meV_per_atom": 23, "magnetic_order": "none"}, "notes_on_the_results": {"notes": ["Within 1.5 eV of the Fermi level the density of states, per eV and atom and averaged over about 0.1 eV, is highest (0.75) at the lower end of that range. Within 1.5 eV of the Fermi level it is lowest (0.18) at −0.35 eV."]}, "run_times": {"this_property": ["Our DFT code, r²SCAN single point with density of states (11 atoms, 360 k-points, 2,178-point k-mesh for the density of states): 39 s on 16 vCPUs (Intel Xeon)."]}}